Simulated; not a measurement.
{"formula": "Sc7Zr", "space_group": "Pmm2", "property": "Bader charges", "method": {"name": "r²SCAN, with Bader's analysis of the density", "program": "our DFT code", "known_error": "In our tests on over 100 crystals, our DFT code's and VASP's mean charges of an element differed by 0.01 e in the median, and by about 0.3 e at most, in perchlorates, where our DFT code's match a calculation with all the electrons."}, "notes": ["A Bader charge is not an oxidation state: in a salt it's usually smaller, and in an alloy it also counts how the atoms share the space.", "Our own script averages the atoms' charges, and gives any maximum of the density on a bond between two like atoms of a non-metal or metalloid to those atoms.", "Electrons between the atoms, as in an electride, count as an atom's unless the density has a maximum there.", "The remaining notes are on the crystal's structure and ground state.", "r²SCAN can give a metal moments that are too large, or that the real one lacks, and can choose the wrong order."], "caution": "Some of these results are doubtful; see the notes after them.", "values": {"mean_charges_e": {"Sc": null, "Zr": -2.51}, "mean_basin_volumes_Å3": {"Sc": 20.9, "Zr": 44.9}, "electrons_outside_the_atoms_per_formula_unit": null}, "structure": {"cell": {"a": 3.284, "b": 10.538, "c": 5.709}, "sites": [["Sc", "1a", 0, 0, 0], ["Sc", "1b", 0, 0.5, 0.0045], ["Sc", "1c", 0.5, 0, 0.5015], ["Sc", "2g", 0, 0.2554, 0.3362], ["Sc", "2h", 0.5, 0.2551, 0.8311], ["Zr", "1d", 0.5, 0.5, 0.4985]], "relaxed_in": "r²SCAN", "starting_structure": "a guess, made by putting other elements into another crystal's structure, and relaxing or resizing it with learned potentials"}, "ground_state": {"method": "r²SCAN", "program": "our DFT code", "energy_above_hull_meV_per_atom": 7, "magnetic_order": "ferromagnetic", "kind_of_order_is_decided_in_this_method": false}, "notes_on_the_results": {"notes": ["The density has maxima away from the nuclei, whose 0.77 electrons per formula unit belong to no atom.", "Some are so faint that a small change of the density could remove them. Sc has +0.47 e with them and about +0.36 without, so its charge is not settled.", "The basins leave out 3% of the cell, where the density is under 0.001 electrons per bohr³ or belongs to no atom.", "The remaining notes are on the crystal's structure and ground state.", "The magnetic order is undecided, since the lowest states are too close to rank with confidence."]}, "run_times": {"this_property": ["Our DFT code, r²SCAN single point with Bader charges (8 atoms, 480 k-points, spin-polarised): 53 s on 16 vCPUs (AMD EPYC)."]}}